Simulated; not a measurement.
{"title": "Diffusion of Ir through HfB₂, as an interstitial", "series": ["Guests in HfB₂, between the sites", "Ir in conducting borides, oxides and phosphides, between the sites"], "method": "Plane-wave PAW DFT in our DFT code, in a neutral periodic cell of the ideal crystal, of fixed size, at 0 K, with no zero-point energy or spin–orbit coupling. The learned potentials PET-MAD-S 1.6 and PET-OMat-S 1.0 proposed starting structures, and give none of the values. r²SCAN relaxed them with quicker settings: a 2×2×2 k-mesh, a smearing of 0.2 eV, coarser grids, larger cores for a host's late metals, and plane waves that fade out around 390 eV. r²SCAN's energies are single points at those structures, on a 5×5×5 mesh (interpolated from a coarser one) with that cutoff at 570 eV and a search for lower electronic and magnetic states, and are extrapolated from a smearing of 0.1 eV to none. PBEsol, RPBE and optB86b-vdW gave single points on the coarse mesh, with spin only where r²SCAN has moments and with those structures stretched to each one's own lattice, and take r²SCAN's correction for the mesh.", "search": "As the barrier was high, each potential led a search of its own. In the one that is kept, the potential found 17 forms and tried 105 paths between them. Over both, r²SCAN made 70 relaxations, screened the saddles that could matter by single points, and made 61 climbing-image elastic bands, from bent starts. No saddle's vibrations were calculated. The search lets the guest push out a host atom that stays near, but adds no other defect to the ideal crystal. This is diffusion through the perfect lattice, while in a real film grain boundaries are often much faster.", "definitions": "The migration barrier is the highest saddle of the lowest path found on which the guest can travel without end, over the defect's lowest form. The highest saddle over the guest's own element is the solution energy plus the barrier. The guest comes from face-centred cubic Ir. A relaxation volume is by how much the defect would swell the crystal at a fixed shape (which the bulk modulus also assumes), and directions are on the conventional cell's three axes.", "known_errors": "Interstitials' barriers in compounds haven't been checked against measurements. In tests, a final mesh 1.6 times as dense moved 9 barriers by 0.01 eV on average (0.4% of their size, and 0.03 eV at most), and 21 vacancies' formation energies by 0.03 eV on average (1.4% of their size, and 0.13 eV at most). Cells of twice the size moved 14 barriers by 0.09 eV on average (3.0% of their size, and 0.39 eV at most), and 12 vacancies' formation energies by 0.07 eV on average (2.3% of their size, and 0.29 eV at most). VASP in our DFT code's place moved 7 barriers by 0.01 eV on average (0.3% of their size, and 0.02 eV at most), and 4 vacancies' formation energies by 0.01 eV on average (0.3% of their size, and 0.02 eV at most). The search can miss a lower path or form. Of 53 routes that a test searched again, twice as hard and with other potentials, 4 ended with a saddle or a resting form over 0.1 eV lower, and 2 with one that much higher, by up to 23% of the barrier. ", "host": {"name": "HfB₂", "structure": "AlB₂ type", "space_group": "P6/mmm (191)", "r²SCAN lattice constants, Å": [3.137, 3.137, 3.479], "r²SCAN bulk modulus, GPa": 258, "supercell": "192 sites, at least 12.55 Å from their images", "formation energy, eV per atom": {"r²SCAN": -1.07, "PBEsol": -1.08, "RPBE": -0.98, "optB86b-vdW": -1.04}, "r²SCAN mean Bader charges, e": {"Hf": 1.7, "B": -0.85}, "r²SCAN chemical potentials, in eV from the pure elements'": {"Hf-rich": {"Hf": 0.0, "B": -1.6}, "B-rich": {"Hf": -3.21, "B": 0.0}}}, "values": {"migration barrier, eV": {"r²SCAN": 4.17, "PBEsol": 3.88, "RPBE": 4.14, "optB86b-vdW": 3.99}, "solution energy, eV": {"r²SCAN": 8.48, "PBEsol": 8.79, "RPBE": 8.06, "optB86b-vdW": 8.47}, "highest saddle over the guest's own element, eV": {"r²SCAN": 12.64, "PBEsol": 12.68, "RPBE": 12.2, "optB86b-vdW": 12.46}, "directions": "That barrier is for travel within the (0 0 1) plane or any equivalent.", "migration barrier in all three dimensions (an upper bound), eV": {"r²SCAN": 4.65, "PBEsol": 4.49, "RPBE": 4.44, "optB86b-vdW": 4.49}, "with the guest never resting on a host atom's site": {"lowest such form over the lowest of all, eV": {"r²SCAN": 3.82, "PBEsol": 3.57, "RPBE": 3.76, "optB86b-vdW": 3.64}, "migration barrier from that form, eV": {"r²SCAN": 0.35, "PBEsol": 0.32, "RPBE": 0.38, "optB86b-vdW": 0.35}}, "agreement": "r²SCAN, PBEsol, RPBE and optB86b-vdW put the migration barrier from 3.88 to 4.17 eV, a spread of 7% of r²SCAN's value."}, "rates": {"about": "Each is log₁₀ of a rate in s⁻¹, as ν exp(−E/kT) with that functional's energy. ν is 1.8 THz, the frequency in a sine-shaped well of the limiting hop's r²SCAN height, length and mass. That leaves out the entropy and the number of equivalent hops, which can add two or more decades, and an error of 0.1 eV is 0.75 decades at 400 °C.", "one interstitial's passages over the highest saddle": {"100 °C": {"r²SCAN": -44.0, "PBEsol": -40.2, "RPBE": -43.7, "optB86b-vdW": -41.6}, "400 °C": {"r²SCAN": -18.9, "PBEsol": -16.8, "RPBE": -18.8, "optB86b-vdW": -17.6}, "800 °C": {"r²SCAN": -7.3, "PBEsol": -6.0, "RPBE": -7.2, "optB86b-vdW": -6.5}}}, "the lowest form, in r²SCAN": {"form": "The guest is on a site of B, 0.07 Å from its centre. Empty or shared site: B (1.7 Å from the guest). An atom of B (2.0 Å from the guest) lies off the sites, 1.46 Å from an atom of B. An atom of B (2.0 Å from the guest) lies off the sites, 1.46 Å from an atom of B.", "guest's nearest atoms' distances, Å": {"B": [2.03, 2.03, 2.05, 2.05], "Hf": [2.62, 2.62]}, "guest's moment, μB": 0.0, "relaxation volume, Å³": 30.6, "atoms around the guest (x y z from it, Å)": "B -0.73 1.90 0.00; B 0.73 1.90 0.00; B -1.76 -1.05 0.00; B 1.76 -1.05 0.00; Hf 0.00 -1.91 1.79; Hf 0.00 -1.91 -1.79; Hf 1.70 0.84 1.85; Hf 1.70 0.84 -1.85; Hf -1.70 0.84 -1.85; Hf -1.70 0.84 1.85; B 3.23 -0.08 0.00; B -3.23 -0.08 0.00; B -1.62 -2.80 0.00; B 1.61 -2.80 0.00; B -1.94 2.79 0.00; B 1.94 2.79 0.00; B 0.00 -0.07 -3.49; B 0.00 -0.07 3.49"}, "the highest saddle, in r²SCAN": {"on a hop in which": "the guest moves 1.57 Å", "guest's nearest atoms' distances, Å": {"B": [2.06, 2.06, 2.36, 2.36, 2.42, 2.42], "Hf": [2.16, 2.36, 2.4]}, "guest's Bader charge, e": -1.01, "guest's Bader volume, Å³": 15.1, "guest's moment, μB": 0.0, "relaxation volume, Å³": 28.5, "atoms around the guest (x y z from it, Å)": "B -0.05 -0.49 -2.00; B -0.05 -0.49 2.00; Hf -0.07 2.16 0.00; B 1.50 0.49 -1.76; B 1.50 0.49 1.76; Hf 1.78 -1.56 0.00; Hf -1.84 -1.53 0.00; B -1.59 0.49 -1.76; B -1.59 0.49 1.76; B -0.04 -2.26 -1.82; B -0.04 -2.26 1.82; B 1.53 2.38 -1.79; B 1.53 2.38 1.79; Hf 3.06 1.43 0.00; B -1.62 2.38 -1.79; B -1.62 2.38 1.79; Hf -3.16 1.44 0.00"}, "path": {"about": "Energies here are r²SCAN's with the quicker settings, over form A, which is the lowest with the final ones. These hops can be repeated without end, and each round advances the guest by 1.57 Å along [1 1 0] on average.", "forms": {"A": {"energy, eV": 0.0, "form": "The guest is on a site of B, 0.07 Å from its centre. Empty or shared site: B (1.7 Å from the guest). An atom of B (2.0 Å from the guest) lies off the sites, 1.46 Å from an atom of B. An atom of B (2.0 Å from the guest) lies off the sites, 1.46 Å from an atom of B."}, "B": {"energy, eV": 3.94, "form": "The guest lies off the sites, 1.45 Å from the nearest."}}, "hops": [{"from": "B", "to": "B", "in which": "the guest moves 1.57 Å", "top, eV": 4.27}]}, "run_times": ["r²SCAN relaxation of the perfect supercell, in our DFT code (192 atoms): 156 s on 16 vCPUs (AMD EPYC).", "r²SCAN single points at the full cutoff, on the fine mesh with a search for lower electronic states, and on the coarse mesh, in our DFT code, 5 runs (192 to 193 atoms): 55 to 65 s each on one H100.", "single points in PBEsol, RPBE, optB86b-vdW, in our DFT code, 2 runs (192 to 193 atoms): 18 to 38 s each on one H100.", "relaxations of a reference crystal or molecule in each functional, in our DFT code, 8 runs (1 to 36 atoms): 8 to 83 s each on 8 vCPUs (AMD EPYC, AMD EPYC 9755).", "a search for forms and paths with the learned potential PET-OMat-S 1.0, which only proposes structures (193 atoms): 2,972 s on 8 vCPUs (Intel Xeon).", "a stretch of the search for the lowest path, which is many r²SCAN relaxations and elastic bands, in our DFT code, 2 runs (193 atoms): 1,210 to 1,529 s each on one H100.", "a search for forms and paths with the learned potential PET-MAD-S 1.6, which only proposes structures (193 atoms): 8,302 s on 8 vCPUs (Intel Xeon)."]}